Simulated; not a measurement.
{"formula": "LaZnAl11O19", "space_group": "P6_3mc", "property": "phonon spectrum", "method": {"name": "harmonic phonons by finite displacements in r²SCAN", "program": "The DFT code for the forces and phonopy 4.13 for the interpolation, with our own scripts for the force constants and sums", "known_error": "In our tests of r²SCAN on insulators without moments, the highest optical frequency at Γ, without any longitudinal shift, was typically 1.3% from the measured one (91 crystals) and the entropy at 298 K 1.2% (62), with nine in ten within about 6 and 4%, but one soft polar mode was 30% too low."}, "notes": ["The force constants are from frozen waves at 4 distinct wavevectors, on a superlattice that is at least 11 Å across.", "The LO–TO splitting is from Born charges and ε∞ found by perturbation theory with r²SCAN.", "The sums over the modes are given whether or not the crystal survives to each temperature, and leave out anharmonicity and thermal expansion.", "An instability between the calculated wavevectors could be missed, as could a weak one to a uniform strain.", "The Debye temperature is that of a Debye spectrum with the same mean frequency, and can lie far from the usual one, which rests on the sound waves.", "The dispersion's lines are in the reciprocal axes of the conventional cell, and run from Γ up to the wave that doubles the primitive cell. A point with * is interpolated, which is least sure for the lowest branches, and can make a real mode imaginary. At ζ = 0 the longitudinal modes have their shift for that direction. Only the lowest and the highest modes are listed, and … stands for the rest.", "The remaining notes are on the crystal's structure and ground state.", "The gap in r²SCAN is typically 20 to 30% too narrow, by our tests."], "values": {"has_imaginary_modes": false, "highest_frequency_cm-1": 882, "optical_frequencies_at_gamma_cm-1": [67, 67, 73, 73, 96, 96, 106, 118, 118, 126, 126, 131, 131, 176, 183, 184, 185, 185, 194, 197, 197, 218, 225, 225, 228, 228, 237, 241, 242, 255, 255, 261, 261, 269, 270, 279, 279, 293, 293, 298, 306, 306, 306, 307, 307, 320, 320, 324, 324, 327, 340, 340, 340, 340, 342, 342, 350, 350, 356, 356, 370, 370, 381, 381, 387, 387, 390, 395, 395, 403, 403, 419, 419, 419, 420, 420, 420, 425, 425, 426, 426, 432, 434, 440, 440, 441, 441, 445, 445, 455, 455, 459, 459, 466, 466, 470, 470, 490, 506, 506, 506, 506, 508, 515, 515, 521, 521, 525, 532, 535, 535, 541, 541, 543, 543, 543, 551, 551, 553, 553, 559, 559, 565, 565, 573, 573, 575, 575, 588, 588, 589, 589, 593, 597, 608, 608, 608, 608, 615, 631, 638, 648, 648, 650, 650, 658, 658, 660, 660, 663, 670, 671, 678, 678, 679, 679, 683, 684, 684, 684, 684, 697, 697, 697, 697, 709, 711, 711, 713, 713, 720, 739, 739, 740, 740, 743, 763, 767, 775, 777, 793, 802, 818, 819, 823, 828, 859, 867, 882], "frequencies_at_zone_boundary_cm-1": {"A": [37, 37, 37, 37, 63, 63, 91, 91, 91, 91, 124, 124, 124, 124, 134, 134, 183, 183, 190, 190, 192, 192, 192, 192, 226, 226, 226, 226, 231, 231, 242, 242, 259, 259, 259, 259, 270, 270, 285, 285, 285, 285, 300, 300, 306, 306, 306, 306, 323, 323, 323, 323, 340, 340, 340, 340, 342, 342, 343, 343, 363, 363, 363, 363, 368, 368, 381, 381, 381, 381, 402, 402, 402, 402, 419, 419, 419, 419, 420, 420, 426, 426, 426, 426, 440, 440, 440, 440, 445, 445, 451, 451, 451, 451, 466, 466, 470, 470, 470, 470, 505, 505, 505, 505, 518, 518, 519, 519, 519, 519, 533, 533, 535, 535, 542, 542, 542, 542, 552, 552, 552, 552, 557, 557, 565, 565, 574, 574, 574, 574, 589, 589, 589, 589, 595, 595, 608, 608, 608, 608, 617, 617, 636, 636, 649, 649, 649, 649, 659, 659, 659, 659, 669, 669, 678, 678, 678, 678, 684, 684, 684, 684, 684, 684, 697, 697, 697, 697, 712, 712, 712, 712, 720, 720, 739, 739, 739, 739, 763, 763, 774, 774, 797, 797, 819, 819, 825, 825, 861, 861, 882, 882], "M": [81, 82, 103, 104, 119, 122, 146, 152, 153, 157, 165, 169, 191, 194, 196, 206, 209, 210, 216, 217, 217, 218, 220, 233, 239, 243, 252, 253, 259, 262, 268, 269, 272, 277, 283, 283, 299, 300, 302, 303, 312, 316, 321, 323, 324, 330, 333, 336, 345, 345, 347, 350, 351, 354, 356, 357, 363, 367, 370, 372, 375, 377, 377, 385, 388, 390, 390, 391, 392, 392, 396, 404, 405, 406, 407, 408, 410, 412, 420, 421, 424, 425, 428, 430, 432, 433, 439, 443, 445, 448, 448, 449, 461, 465, 467, 469, 470, 471, 475, 476, 479, 481, 482, 489, 490, 492, 496, 497, 501, 504, 504, 507, 519, 522, 524, 525, 530, 531, 537, 539, 544, 545, 546, 555, 559, 559, 560, 561, 573, 578, 582, 582, 583, 584, 588, 591, 597, 598, 601, 611, 616, 622, 623, 629, 637, 639, 648, 649, 654, 654, 656, 658, 659, 659, 668, 669, 672, 676, 676, 677, 687, 688, 690, 696, 699, 708, 711, 711, 712, 718, 722, 726, 736, 739, 739, 741, 742, 748, 752, 767, 784, 792, 800, 807, 811, 812, 821, 821, 847, 847, 872, 875], "L": [82, 82, 103, 103, 121, 121, 152, 152, 152, 152, 166, 166, 192, 192, 200, 200, 207, 207, 217, 217, 218, 218, 234, 234, 236, 236, 253, 253, 260, 260, 268, 268, 278, 278, 280, 280, 299, 299, 300, 300, 318, 318, 318, 318, 327, 327, 339, 339, 341, 341, 348, 348, 353, 353, 361, 361, 363, 363, 368, 368, 377, 377, 386, 386, 386, 386, 392, 392, 394, 394, 399, 399, 403, 403, 406, 406, 413, 413, 421, 421, 423, 423, 430, 430, 434, 434, 441, 441, 447, 447, 448, 448, 463, 463, 466, 466, 470, 470, 478, 478, 480, 480, 486, 486, 489, 489, 496, 496, 502, 502, 507, 507, 519, 519, 524, 524, 531, 531, 538, 538, 546, 546, 548, 548, 560, 560, 561, 561, 578, 578, 582, 582, 583, 583, 589, 589, 598, 598, 604, 604, 622, 622, 624, 624, 638, 638, 649, 649, 654, 654, 657, 657, 658, 658, 668, 668, 674, 674, 676, 676, 688, 688, 692, 692, 703, 703, 712, 712, 713, 713, 728, 728, 736, 736, 739, 739, 743, 743, 762, 762, 788, 788, 803, 803, 812, 812, 821, 821, 847, 847, 874, 874]}, "dispersion_cm-1": {"(ζ, 0, 0)": {"ζ = 0": [0, 0, 0, 67, 67, 73, 73, 96, 106, 111, 118, 118, 126, 126, 131, 132, 176, 183, 184, 185, "…", 828, 859, 867, 873, 882], "ζ = 1/4*": [72, 80, 80, 96, 108, 111, 113, 115, 125, 128, 146, 147, 159, 161, 186, 192, "…", 829, 845, 846, 867, 872], "ζ = 1/2": [81, 82, 103, 104, 119, 122, 146, 152, 153, 157, 165, 169, 191, 194, 196, "…", 821, 847, 847, 872, 875]}, "(ζ, ζ, 0)": {"ζ = 0": [0, 0, 0, 67, 67, 73, 73, 96, 106, 111, 118, 118, 126, 126, 131, 132, 176, 183, 184, 185, "…", 828, 859, 867, 873, 882], "ζ = 1/3*": [98, 104, 104, 104, 107, 107, 154, 157, 157, 169, 169, 171, 204, 208, 218, 218, 221, 226, 226, 229, 240, 240, "…", 810, 810, 812, 841, 842, 871, 871], "ζ = 1/2": [81, 82, 103, 104, 119, 122, 146, 152, 153, 157, 165, 169, 191, 194, 196, "…", 821, 847, 847, 872, 875]}, "(0, 0, ζ)": {"ζ = 0": [0, 0, 0, 67, 67, 73, 73, 96, 96, 106, 118, 118, 126, 131, 131, 135, 176, 183, 184, 185, 185, 196, 197, 197, "…", 828, 859, 863, 881, 882], "ζ = 1/4*": [19, 19, 32, 54, 54, 83, 83, 91, 95, 95, 119, 119, 129, 129, 130, 135, 181, 183, 184, 187, 187, 195, "…", 827, 860, 863, 881, 882], "ζ = 1/2": [37, 37, 37, 37, 63, 63, 91, 91, 91, 91, 124, 124, 124, 124, 134, 134, 183, 183, 190, 190, 192, 192, 192, 192, 226, 226, 226, 226, 231, 231, 242, 242, 259, 259, 259, 259, 270, 270, 285, 285, 285, 285, 300, 300, "…", 797, 797, 819, 819, 825, 825, 861, 861, 882, 882]}}, "density_of_states": {"bin_width_cm-1": 50, "percent_of_modes": [0, 2, 3, 3, 6, 7, 8, 8, 10, 9, 9, 8, 6, 9, 6, 3, 3, 1]}, "mean_frequency_cm-1": 474, "mean_frequency_by_element_cm-1": {"La": 116, "Zn": 216, "Al": 443, "O": 524}, "debye_temperature_of_the_mean_frequency_K": 908, "widest_gap_cm-1": 12, "branch_groups": [{"branches": 188, "range_cm-1": [0, 829], "kinetic_energy_percent": {"O": 59, "Al": 34}}, {"branches": 4, "range_cm-1": [841, 882], "kinetic_energy_percent": {"O": 68, "Al": 32}}], "zero_point_energy_meV_per_atom": 88.1, "vibrational_free_energy_meV_per_atom": {"50 K": 88, "100 K": 88, "200 K": 83, "298 K": 74, "600 K": 12, "1000 K": -122}, "vibrational_entropy_J_per_K_mol_atoms": {"50 K": 0.3, "100 K": 1.8, "200 K": 6.7, "298 K": 12.3, "600 K": 26.0, "1000 K": 37.8}, "isochoric_heat_capacity_J_per_K_mol_atoms": {"50 K": 0.9, "100 K": 3.8, "200 K": 11.2, "298 K": 16.3, "600 K": 22.1, "1000 K": 23.9}, "isochoric_specific_heat_at_298_K_J_per_g_K": 0.648, "mean_on_site_force_constant_N_per_m": {"La": 155, "Zn": 227, "Al": 360, "O": 289}, "rms_displacement_along_one_axis_at_298_K_Å": {"La": 0.073, "Zn": 0.062, "Al": 0.056, "O": 0.062}, "rms_displacement_along_one_axis_at_0_K_Å": {"La": 0.034, "Zn": 0.037, "Al": 0.041, "O": 0.049}, "rms_displacement_by_axis_at_298_K_Å": {"La": {"c": 0.069, "perpendicular to c": 0.074}, "Zn": {"c": 0.065, "perpendicular to c": 0.06}, "Al": {"c": 0.06, "perpendicular to c": 0.055}, "O": {"c": 0.063, "perpendicular to c": 0.062}}}, "structure": {"cell": {"a": 5.585, "c": 22.091}, "sites": [["La", "2b", "1/3", "2/3", 0.0003], ["Zn", "2b", "1/3", "2/3", 0.2751], ["Al", "2a", 0, 0, 0.2509], ["Al", "2a", 0, 0, 0.4853], ["Al", "2b", "1/3", "2/3", 0.4367], ["Al", "2b", "1/3", "2/3", 0.558], ["Al", "2b", "1/3", "2/3", 0.7233], ["Al", "6c", 0.1673, 0.8327, 0.8558], ["Al", "6c", 0.1682, 0.8318, 0.1406], ["O", "2a", 0, 0, 0.103], ["O", "2a", 0, 0, 0.4019], ["O", "2b", "1/3", "2/3", 0.1863], ["O", "2b", "1/3", "2/3", 0.805], ["O", "6c", 0.1474, 0.8526, 0.305], ["O", "6c", 0.1566, 0.8434, 0.6976], ["O", "6c", 0.1805, 0.8195, 0.4976], ["O", "6c", 0.4935, 0.5065, 0.8998], ["O", "6c", 0.4962, 0.5038, 0.0966]], "relaxed_in": "r²SCAN", "starting_structure": "a guess, made by putting other elements into another crystal's structure, and relaxing or resizing it with learned potentials"}, "ground_state": {"method": "r²SCAN", "program": "dft", "energy_above_hull_meV_per_atom": 0, "magnetic_order": "none"}, "notes_on_the_results": {"notes": ["The optical frequencies at Γ are without the shift of the longitudinal modes, which takes none above the highest.", "The zone's boundary is listed only where a wave doubles the cell. The softest mode there has 36% of its kinetic energy on O, 35% on Al and 21% on La, and moves the atoms mostly perpendicular to c."]}, "run_times": {"this_property": ["r²SCAN single point (64 atoms, 32 k-points): 28 s on 4 vCPUs (AMD EPYC).", "r²SCAN single point, 189 runs: from 17 s (64 atoms, 32 k-points) to 99 s (128 atoms, 16 k-points) on 16 vCPUs, summing to 2.2 h.", "r²SCAN DFPT permittivity and Born charges with their ground state (64 atoms, 16 k-points, further k-points of its own for the field's response): 49 s on 16 vCPUs (AMD EPYC).", "phonopy, phonon spectrum and thermal properties from given force constants (64 atoms): 17 s on 4 vCPUs (AMD EPYC).", "phonopy, phonon density of states from given force constants (64 atoms): 6 s on 4 vCPUs (AMD EPYC).", "phonopy, phonon dispersion from given force constants (64 atoms): 3 s on 4 vCPUs (AMD EPYC).", "Together these used 36 vCPU-hours."]}}